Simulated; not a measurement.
{"formula": "Y6IrBr10", "space_group": "P-1", "property": "magnetic ground state among collinear orders", "method": {"name": "r²SCAN+rVV10", "program": "dft", "known_error": "On insulators without a U in our tests, it told rightly whether a magnet has a net moment or is an antiferromagnet in 124 of 135, missed measured ordered moments by 0.4 μB on average, and gave an order to 9 of 22 that really have none. Its competing phases and elements may have used any of our builds. Put on one zero, their energies agreed within 0.13 meV per atom in nine of ten, but about one magnetic run in fifty ended in another state."}, "notes": ["The moments are spins alone, and a site's is that within a sphere whose radius is about 0.4 of its atom's shortest bond.", "A label such as Y1 counts that element's sites, in the structure's order.", "The values with spin–orbit coupling rest on a further run, with no atom moved and the spins started along c. All the others leave it out.", "The ground state's two gaps alone don't show whether spin–orbit coupling has inverted the bands."], "caution": "Some of these results are doubtful; see the notes after them.", "structure": {"cell": {"a": 7.25, "b": 9.001, "c": 9.109, "alpha": 108.83, "beta": 97.27, "gamma": 106.09}, "sites": [["Y", "2i", 0.026, 0.7004, 0.9074], ["Y", "2i", 0.1253, 0.0447, 0.7457], ["Y", "2i", 0.3747, 0.1433, 0.1844], ["Ir", "1a", 0, 0, 0], ["Br", "2i", 0.0901, 0.3728, 0.8216], ["Br", "2i", 0.1998, 0.7304, 0.6399], ["Br", "2i", 0.2663, 0.0885, 0.4649], ["Br", "2i", 0.3665, 0.4684, 0.279], ["Br", "2i", 0.4483, 0.8169, 0.0877]], "relaxed_in": "r²SCAN+rVV10", "starting_structure": "a guess, made by putting other elements into another crystal's structure, and relaxing or resizing it with learned potentials"}, "values": {"magnetic_order": "ferromagnetic", "kind_of_order_is_decided_in_this_method": false, "net_moment_μB_per_formula_unit": 1.0, "magnetisation_T": 0.022, "site_moments_μB": {"Y1": 0.06, "Y2": 0.05, "Y3": 0.04, "Ir": -0.04}, "with_spin_orbit": {"net_spin_moment_μB_per_formula_unit": 0.94}, "without_it_on_the_same_k_points": {"net_spin_moment_μB_per_formula_unit": 1.0}, "list_of_orders": [{"order": "parallel spins", "energy_meV_per_magnetic_atom": 0}, {"order": "no moments", "energy_meV_per_magnetic_atom": 13.2}]}, "ground_state": {"method": "r²SCAN+rVV10", "program": "dft", "energy_above_hull_meV_per_atom": 0}, "notes_on_the_results": {"notes": ["No state with opposed spins was obtained to compare with parallel ones, so the kind of order isn't decided.", "By their coarse meshes of k-points, the list's energies can be several meV off.", "The pairs that Br bridges at over 140° are Y–Br–Y at 5.88 Å (175 to 176°) and 5.97 Å (175°), all parallel.", "This is the lowest state found from ten collinear starts. The list's distances and energies, per Y or Ir atom, are from rougher runs with fewer k-points, on the structure relaxed from parallel spins. With the two compared states relaxed and with the full k-points, the best other state lies 11.7 meV per Y or Ir atom higher.", "In r²SCAN+rVV10, a gap as narrow as this crystal's is often half the real one, or less."]}}